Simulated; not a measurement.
{"material": "Pnma Ir₂Si(010) on P-4m2 CdZnTe₂(100) [zincblende (110)]", "family": "metals on semiconductors and insulators", "design": {"substrate": "CdZnTe2", "film": "Ir2Si", "fit": 1}, "method": "One abrupt interface between two stoichiometric slabs in vacuum, at 0 K, with the film strained to the substrate. Indices are on the axes of each space group's standard setting. Each crystal was relaxed beforehand in r²SCAN+rVV10 in VASP. The learned potential PET-MAD ranked its faces and endings, and with D3 chose the arrangement, and but for magnetic metals and some other magnets set the film's thinning and inner displacements and each slab's far face, which DFT holds as they are. r²SCAN+rVV10 in our DFT code (PAW, 480 eV, dipole correction) relaxed up to 6 Å on each side of the interface, and the same atoms of each slab alone, for up to three pairs of endings. The values are those of the pair with the highest work of separation less the cost of its two cuts, which is the potential's less what the bare slabs gain in DFT. Band edges are those of the unstrained bulk crystals in HSE06, plus any spin–orbit shift from r²SCAN in VASP, lined up by the atoms' potentials in each slab's middle, and followed to the interface along any field there.", "check_against_measurements": {"summary": "The barriers were compared with published measurements on 249 pairs, whatever face was measured and with a pair's two barriers related by its measured gap, and were 0.45 eV off for electrons and 0.53 for holes (root mean square), with the largest misses on wide gaps. Their differences between two substrates under one metal beat predicting none, though for electrons only narrowly without the gaps of over 5 eV, but those between two metals on one substrate didn't: they were 0.44 eV off against 0.38, though 70% of those measured at 0.2 eV or more had the right sign. The works were compared with those of 62 pairs, mostly from liquid drops on ceramics or glass and then raised by 28% (the median by which the solid metals' calculated surface energies exceed their liquids' measured surface tensions), and were 0.76 J/m² too high on average, most of all on nitrides, SiC and diamond, and their differences were worse than predicting none (1.04 against 0.54 J/m²). The dipole is unchecked. Where two metals' barriers were calculated to differ by 0.65 eV or more, the measured difference was typically a third of that, so a ranking of metals is the calculation's, and may not hold in real contacts. The 25 electron barriers that were calculated at 0.6 eV or less, with 1.5 eV or more for holes, were 0.5 eV too low on average. About a fifth of the library was added after this comparison: most of its magnets, ordered alloys and semimetals, every crystal of over 24 atoms, and those with Pr, Nd or a noble gas. Eleven electron barriers with those metals, seven of them Cr's, were then 0.77 eV off, or 0.43 without Cr on BN, which was 2.2 eV too low. Three more were stopped unfinished.", "properties": {"electron barrier": {"bar": "missed, with an error in a change of substrate of 0.63 eV, against a bar of 0.40 and 1.31 for predicting no change", "least_change_taken_as_resolved": "0.65 eV"}, "hole barrier": {"bar": "missed, with an error in a change of substrate of 0.80 eV, against a bar of 0.40 and 1.71 for predicting no change", "least_change_taken_as_resolved": "0.8 eV"}}, "failed": {"a barrier's change between two metals on one substrate": "an error of 0.44 eV, against a bar of 0.40 and 0.38 for predicting no change", "work of separation": "an error in a change of 1.04 J/m², against a bar of 0.45 and 0.54 for predicting no change"}}, "known_limit": "Against measurements of liquid metals on crystals with a gap, this method's works of separation did worse than predicting no change. They are those of ideal, clean faces, and can be many times the measured ones, above all on diamond, SiC and nitrides.", "warnings": ["Under this face, CdZnTe₂'s ordered cell has planes with unlike shares of Cd and Zn, where a random alloy's are alike. So its bare levels and the values belong to this ordering and ending, and needn't be the alloy's.", "CdZnTe₂ is a small ordered cell, which stands for a crystal whose mixed atoms are usually disordered. Its gap and band edges may differ from a random one's by a few tenths of an eV.", "Nothing tests how far the two crystals would react in time, or whether this interface could be grown. Other faces, endings or oxygen contents can give very different values."], "caution": "Some of these results are doubtful; see the notes after them.", "substrate": {"formula": "CdZnTe2", "space_group": "P-4m2", "lattice_lengths_A": [4.431, 4.431, 6.381], "face": "(100)", "cells_in_the_ending": 1, "outer_planes_before_relaxing": "ZnTe, CdTe at 2.2 Å", "on_the_relaxed_bare_face": "each element's outermost atom lies at a depth of 0.0 Å for Te, 0.8 Å for Zn and 2.3 Å for Cd", "hse06_gap_eV": 1.53, "r2scan_rvv10_gap_without_spin_orbit_coupling_eV": 1.36, "spin_orbit_coupling_included": true, "bare_ionisation_energy_eV": 5.42, "bare_electron_affinity_eV": 3.89}, "film": {"formula": "Ir2Si", "space_group": "Pnma", "lattice_lengths_A": [5.265, 3.976, 7.646], "face": "(010)", "cells_in_the_ending": 1, "outer_planes_before_relaxing": "Ir₄Si₂, Ir₄Si₂ at 2.0 Å", "on_the_relaxed_bare_face": "each element's outermost atom lies at a depth of 0.0 Å for Si and 0.1 Å for Ir", "note": "The lattice lengths are the unstrained crystal's, and the bare levels the strained film's.", "bare_work_function_eV": 5.2}, "fit": "2 cells of Ir₂Si(010) on 3 of CdZnTe₂(100), with [001] along [011], in 84.8 Å² and 132 atoms; the film is strained by +4.0% and +1.3% in the plane and −2.3% along its normal", "values": {"electron_barrier_eV": 0.32, "hole_barrier_eV": 1.21, "work_of_separation_J_per_m2": 1.73, "shortest_distance_across_A": 2.49, "interface_dipole_eV": 0.99}, "standard_errors": {}, "definitions": {"electron_barrier_eV": "The substrate's conduction edge less the Fermi level.", "hole_barrier_eV": "The Fermi level less the substrate's valence edge.", "work_of_separation_J_per_m2": "The energy to part the interface into two relaxed slabs, with the film still strained.", "shortest_distance_across_A": "The shortest distance between an atom of the substrate and one of the film.", "interface_dipole_eV": "How far joining raises the film's levels against the substrate's, from where a common vacuum level puts them."}, "search": ["the learned potential PET-MAD, with D3's dispersion, relaxed 32 placings of 2 pairs of endings, and has a work of separation of 1.75 J/m² for this one", "CdZnTe₂ ends, before relaxing and in one cell of its face, in ZnTe, CdTe at 2.2 Å", "Ir₂Si ends, before relaxing and in one cell of its face, in Ir₄Si₂, Ir₄Si₂ at 2.0 Å", "CdZnTe₂'s indices are on its ordered cell's axes, and its (100) is the (110) face of its parent zincblende"], "other_endings": ["in the same DFT with CdZnTe₂ ending in CdTe, ZnTe at 2.2 Å, which ranks 0.12 J/m² behind: electron barrier 0.37 eV, hole barrier 1.16 eV, dipole +1.05 eV and work of separation 1.61 J/m², with a bare ionisation energy of 5.32 eV for CdZnTe₂ and Ir–Te nearest across (its joined cell's furthest atom, of Cd, moved 1.05 Å; less sure, for the start of a reaction or of mixing)"], "bonding": "shortest distance across 2.49 Å (Ir–Zn, the film's atom first); contacts within 1.17 times their covalent radii and 0.7 Å of both atoms' shortest: Ir–Zn 9.4 per nm² at 2.49–2.66 Å, Ir–Te 9.4 per nm² at 2.54–2.72 Å, Si–Zn 2.4 per nm² at 2.60–2.72 Å", "structure": {"cell_A": [[4.431, 6.381, 0.0], [-8.861, 6.381, 0.0], [0.0, 0.0, 46.08]], "symbols": "Cd Te Zn Te Cd Te Zn Te Cd Te Zn Te Cd Te Zn Te Cd Te Zn Te Cd Te Zn Te Cd Te Zn Te Cd Te Zn Te Cd Te Zn Te Cd Te Zn Te Cd Te Zn Te Cd Te Zn Te Cd Te Zn Te Cd Te Zn Te Cd Te Zn Te Ir Ir Ir Ir Si Si Ir Ir Ir Ir Si Si Ir Ir Ir Ir Si Si Ir Ir Ir Ir Si Si Ir Ir Ir Ir Si Si Ir Ir Ir Ir Si Si Ir Ir Ir Ir Si Si Ir Ir Ir Ir Si Si Ir Ir Ir Ir Si Si Ir Ir Ir Ir Si Si Ir Ir Ir Ir Si Si Ir Ir Ir Ir Si Si", "substrate_atoms": 60, "positions_from_the_learned_potential_A": [[-4.43, 5.92, 7.84], [-2.22, 10.85, 7.13], [-2.22, 9.61, 9.43], [-4.43, 8.13, 9.49], [-4.43, 6.38, 11.69], [-2.22, 11.03, 11.69], [-2.22, 9.57, 13.91], [-4.43, 8.11, 13.91], [-4.43, 6.38, 16.12], [-2.22, 11.03, 16.12], [-2.22, 9.57, 18.34], [-4.43, 8.11, 18.34], [-4.43, 6.38, 20.56], [-2.22, 11.03, 20.56], [-2.26, 9.5, 22.7], [-4.48, 8.07, 22.79], [-4.45, 6.13, 24.82], [-2.27, 10.87, 24.95], [-2.98, 10.25, 27.42], [-4.9, 7.86, 27.04], [-4.43, 12.3, 7.84], [2.21, 4.46, 7.13], [2.21, 3.23, 9.43], [-0.0, 1.75, 9.49], [0.0, 0.0, 11.69], [2.22, 4.65, 11.69], [2.22, 3.19, 13.91], [0.0, 1.73, 13.91], [0.0, 0.0, 16.12], [2.22, 4.65, 16.12], [2.22, 3.19, 18.34], [0.0, 1.73, 18.34], [0.0, 0.0, 20.56], [2.22, 4.65, 20.56], [2.2, 3.2, 22.76], [-0.0, 1.74, 22.78], [-4.42, 12.64, 24.79], [2.14, 4.67, 24.99], [2.0, 3.94, 27.52], [-0.06, 0.72, 27.59], [-0.0, 5.92, 7.84], [-2.22, 4.46, 7.13], [-2.22, 3.23, 9.43], [-0.0, 8.13, 9.49], [0.0, 6.38, 11.69], [-2.22, 4.65, 11.69], [-2.22, 3.19, 13.91], [-0.0, 8.11, 13.91], [0.0, 6.38, 16.12], [-2.22, 4.65, 16.12], [-2.22, 3.19, 18.34], [-0.0, 8.11, 18.34], [0.0, 6.38, 20.56], [-2.22, 4.65, 20.56], [-2.18, 3.23, 22.76], [0.03, 8.17, 22.75], [0.09, 6.59, 25.01], [-2.06, 4.73, 24.98], [-1.37, 3.84, 27.3], [0.14, 8.4, 27.35], [-1.05, 4.84, 38.81], [-2.81, 7.11, 38.83], [1.22, 6.79, 38.87], [-3.86, 4.29, 38.86], [-1.53, 2.42, 38.95], [-0.69, 8.4, 38.95], [-3.04, 2.38, 36.98], [3.23, 6.63, 36.97], [-0.82, 6.98, 36.96], [-0.28, 2.99, 36.94], [-2.54, 5.02, 37.01], [0.98, 5.29, 37.02], [-1.02, 4.87, 35.07], [-2.81, 7.08, 35.07], [1.24, 6.75, 35.05], [-3.79, 4.25, 35.05], [-1.55, 2.29, 35.04], [-0.62, 8.42, 35.04], [-3.0, 2.45, 33.1], [3.17, 6.59, 33.09], [-0.85, 6.86, 33.08], [-0.21, 3.09, 33.07], [-2.49, 4.99, 33.12], [1.02, 5.28, 33.04], [-1.03, 4.78, 31.01], [-2.88, 7.03, 31.25], [1.19, 6.89, 31.12], [-3.86, 4.38, 31.26], [-1.47, 2.2, 31.11], [-0.57, 8.47, 31.16], [-2.75, 2.94, 29.24], [2.85, 5.9, 29.26], [-1.01, 6.97, 29.22], [0.1, 2.91, 29.07], [-2.67, 5.27, 29.17], [0.61, 5.24, 29.19], [-5.48, 8.03, 38.81], [1.62, 3.92, 38.83], [-3.21, 9.98, 38.87], [0.57, 1.1, 38.86], [-5.96, 5.61, 38.95], [-5.12, 11.59, 38.95], [-7.47, 5.57, 36.98], [-1.2, 9.82, 36.97], [-5.25, 10.17, 36.96], [-4.71, 6.18, 36.94], [-6.97, 8.21, 37.01], [-3.45, 8.48, 37.02], [-5.45, 8.06, 35.07], [1.62, 3.89, 35.07], [-3.19, 9.94, 35.05], [0.64, 1.06, 35.05], [-5.98, 5.48, 35.04], [-5.05, 11.61, 35.04], [-7.46, 5.59, 33.13], [-1.2, 9.77, 33.13], [-5.24, 10.14, 33.11], [-4.69, 6.22, 33.17], [-6.96, 8.23, 33.13], [-3.43, 8.45, 33.15], [-5.43, 8.08, 31.3], [1.71, 3.96, 31.09], [-3.12, 9.91, 31.18], [0.6, 1.09, 31.24], [-6.0, 5.49, 31.2], [-4.88, 11.55, 31.15], [-7.53, 5.59, 29.27], [-1.15, 9.81, 29.18], [-5.0, 9.66, 29.11], [-4.77, 6.25, 29.29], [-6.79, 7.97, 29.37], [-3.09, 8.3, 29.27]], "relaxed_positions_A": [[-4.43, 5.92, 7.84], [-2.22, 10.85, 7.13], [-2.22, 9.61, 9.43], [-4.43, 8.13, 9.49], [-4.43, 6.38, 11.69], [-2.22, 11.03, 11.69], [-2.22, 9.57, 13.91], [-4.43, 8.11, 13.91], [-4.43, 6.38, 16.12], [-2.22, 11.03, 16.12], [-2.22, 9.57, 18.34], [-4.43, 8.11, 18.34], [-4.43, 6.38, 20.56], [-2.22, 11.03, 20.56], [-2.26, 9.51, 22.72], [-4.46, 8.06, 22.78], [-4.28, 6.12, 24.83], [-2.21, 10.91, 24.95], [-2.97, 10.36, 27.43], [-5.29, 7.66, 26.94], [-4.43, 12.3, 7.84], [2.21, 4.46, 7.13], [2.21, 3.23, 9.43], [-0.0, 1.75, 9.49], [0.0, 0.0, 11.69], [2.22, 4.65, 11.69], [2.22, 3.19, 13.91], [0.0, 1.73, 13.91], [0.0, 0.0, 16.12], [2.22, 4.65, 16.12], [2.22, 3.19, 18.34], [0.0, 1.73, 18.34], [0.0, 0.0, 20.56], [2.22, 4.65, 20.56], [2.21, 3.21, 22.79], [0.03, 1.71, 22.78], [-4.36, 12.68, 24.9], [2.2, 4.66, 25.0], [1.88, 3.78, 27.51], [-0.25, 0.7, 27.66], [-0.0, 5.92, 7.84], [-2.22, 4.46, 7.13], [-2.22, 3.23, 9.43], [-0.0, 8.13, 9.49], [0.0, 6.38, 11.69], [-2.22, 4.65, 11.69], [-2.22, 3.19, 13.91], [0.0, 8.11, 13.91], [0.0, 6.38, 16.12], [-2.22, 4.65, 16.12], [-2.22, 3.19, 18.34], [0.0, 8.11, 18.34], [0.0, 6.38, 20.56], [-2.22, 4.65, 20.56], [-2.15, 3.18, 22.75], [0.03, 8.16, 22.74], [0.16, 6.59, 25.05], [-1.94, 4.68, 24.95], [-1.4, 3.89, 27.35], [0.1, 8.48, 27.3], [-1.05, 4.89, 38.85], [-2.81, 7.16, 38.86], [1.22, 6.83, 38.9], [-3.86, 4.33, 38.89], [-1.53, 2.46, 38.99], [-0.69, 8.44, 38.98], [-3.04, 2.42, 37.02], [3.23, 6.67, 37.0], [-0.82, 7.02, 36.99], [-0.28, 3.03, 36.97], [-2.54, 5.06, 37.04], [0.98, 5.33, 37.05], [-1.02, 4.92, 35.1], [-2.81, 7.12, 35.1], [1.24, 6.79, 35.08], [-3.79, 4.3, 35.09], [-1.55, 2.33, 35.07], [-0.62, 8.46, 35.07], [-3.01, 2.47, 33.11], [3.17, 6.61, 33.12], [-0.83, 6.89, 33.12], [-0.26, 3.13, 33.14], [-2.49, 5.05, 33.16], [1.0, 5.3, 33.07], [-1.01, 4.85, 31.06], [-2.82, 7.07, 31.27], [1.25, 6.87, 31.11], [-3.86, 4.42, 31.3], [-1.5, 2.26, 31.11], [-0.47, 8.52, 31.16], [-2.82, 3.02, 29.24], [2.85, 5.54, 29.19], [-0.95, 7.03, 29.23], [0.02, 2.91, 29.16], [-2.7, 5.38, 29.21], [0.59, 5.24, 29.22], [-5.48, 8.08, 38.85], [1.62, 3.97, 38.86], [-3.21, 10.02, 38.9], [0.57, 1.14, 38.89], [-5.96, 5.65, 38.99], [-5.12, 11.63, 38.98], [-7.47, 5.61, 37.02], [-1.2, 9.86, 37.0], [-5.25, 10.21, 36.99], [-4.71, 6.22, 36.97], [-6.97, 8.25, 37.04], [-3.45, 8.52, 37.05], [-5.45, 8.11, 35.1], [1.62, 3.93, 35.1], [-3.19, 9.98, 35.08], [0.64, 1.11, 35.09], [-5.98, 5.52, 35.07], [-5.05, 11.65, 35.07], [-7.43, 5.64, 33.15], [-1.23, 9.78, 33.13], [-5.25, 10.17, 33.13], [-4.65, 6.28, 33.22], [-6.97, 8.34, 33.19], [-3.46, 8.5, 33.17], [-5.42, 8.1, 31.35], [1.66, 3.92, 31.16], [-3.16, 9.94, 31.16], [0.6, 1.17, 31.34], [-6.0, 5.5, 31.2], [-4.92, 11.62, 31.2], [-7.64, 5.61, 29.35], [-1.13, 9.95, 29.22], [-4.94, 9.39, 28.93], [-4.8, 6.43, 29.31], [-6.89, 7.96, 29.45], [-2.93, 8.36, 29.3]], "largest_force_eV_per_A": 0.07}, "notes_on_the_results": {"warnings": ["The crystals have begun to react or mix, and the values include that. These atoms have lost at least half of their shortest bonds to their own crystal, and are bonded to the other: 1 Zn of CdZnTe₂ (from Te to Ir)."]}, "run_times": ["structure search with the learned potential PET-MAD and D3 (132 atoms): 265 s on 16 vCPUs (AMD EPYC).", "r²SCAN+rVV10 potentials and edges of a bulk crystal in our DFT code (4 atoms): 5 s on 16 vCPUs (AMD EPYC).", "HSE06 band edges of a bulk crystal in our DFT code (4 atoms): 8 s on 16 vCPUs (AMD EPYC).", "r²SCAN+rVV10 relaxation of a slab in our DFT code, 5 runs (60 to 132 atoms): 40 to 1,015 s each on 16 vCPUs (Intel Xeon).", "r²SCAN+rVV10 single point of a slab in our DFT code, 2 runs (132 atoms): 215 to 267 s each on 60 vCPUs (Intel Xeon).", "r²SCAN+rVV10 single point of a slab in our DFT code, 3 runs (60 to 72 atoms): 90 to 174 s each on 16 vCPUs (AMD EPYC, Intel Xeon)."]}